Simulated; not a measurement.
{"property": "how strain changes a point defect's energies", "host": "In0.5Ga0.5As ordered in (001) planes", "formula": "InGaAs2", "defect": "Si on a site of Ga paired with an interstitial H", "symbol": "Si_Ga–H_i", "method": "Plane-wave PAW DFT, in a supercell of 256 sites with one k-point away from Γ, Gaussian smearing of 0.01 eV and no symmetry, at 0 K and without vibrations, dispersion or spin–orbit coupling. Each charge starts from its own lowest site, structure and spin, which a search of many sites, rebonded shapes and random moves had found in r²SCAN and HSE06, without strain and with an older build. HSE06 relaxed the atoms to 0.005 eV/Å without strain, and to 0.01 at each strain of the series. DD-r²SCAN and r²SCAN each moved the atoms again, without strain. Each method has its own lattice and elastic constants, and its cutoff's middle is 510 eV in HSE06, 570 eV in DD-r²SCAN and 570 eV in r²SCAN. DD-r²SCAN is a dielectric-dependent global hybrid on r²SCAN, whose 8.0% of exact exchange is the inverse of r²SCAN's optical permittivity. Each relaxed cell was searched for lower electronic states. A strained one starts from the unstrained structure and magnetic order, so another form may come lower under strain. Dipoles come from the stress less the perfect supercell's, averaged over the defect's own symmetry.", "known_error": "Against measurements, and as a share of their mean size, HSE06 missed the volumes of 12 dopants in Si, Ge, GaAs and diamond by 20% on average, the pressure shifts of 16 levels in Si, Ge, GaAs and InP by 19%, and the traceless dipoles of 6 defects in Si and diamond by 26%, with every clear sign right. Most of those levels' shifts are largely the band's own. No other host was checked, and so no oxide or nitride.", "definitions": "Strain and stress are positive in tension. The conventional cell's a lies along x and its b in the plane of x and y, and tensors are listed as xx, yy, zz, yz, xz and xy. The elastic dipole is minus the formation energy's slope in the strain, with the atoms' chemical potentials fixed. The relaxation volume is that energy's slope in the pressure, where 1 Å³ is 6.24 meV/GPa. It's the crystal's change of volume at a fixed number of sites. An atom's listed neighbours are only its nearest, and may leave out bonds that are over about a tenth longer. This ordered cell's [1 0 0] is zinc blende's [1 1 0]. Under biaxial strain the crystal is a film on the named plane with a free face, and under uniaxial stress a bar along the named direction with free sides, both by linear elasticity. Slopes are for the printed orientation under each equivalent plane or direction. The series takes at each sign the one that lowers the energy most, as if the defect could turn. The values hold only for the printed form and its copies under the host's symmetry. Any form on an unlike site or along an unlike bond wasn't strained, though it can lie close in energy and have slopes of the other sign.", "notes": ["By the search it can also take the charge +2, at which it wasn't strained."], "host_crystal": {"space_group": "P-4m2", "a_b_c_Å": {"HSE06": [4.16, 4.16, 5.926], "DD-r²SCAN": [4.145, 4.145, 5.91], "r²SCAN": [4.153, 4.153, 5.922]}, "volume_per_atom_Å3": {"HSE06": 25.64, "DD-r²SCAN": 25.38, "r²SCAN": 25.54}, "bulk_modulus_GPa": {"HSE06": 64, "DD-r²SCAN": 66, "r²SCAN": 64}, "elastic_constants_in_HSE06_GPa": {"C11": 119, "C12": 24, "C13": 47, "C33": 100, "C44": 47, "C66": 25}, "band_gap_eV": {"HSE06": 0.61, "DD-r²SCAN": 0.67, "r²SCAN": 0.3}, "gap_under_pressure_meV_per_GPa": {"HSE06": 103.5, "DD-r²SCAN": 99.6, "r²SCAN": 96.0}}, "states": [{"charge": 0, "net_spin_μB": 0, "structure_in_HSE06": {"point_group_within_0.04_Å": "m", "in_words": "One H lies between the sites, with 1 Si at 1.52 Å. One Si has 1 H at 1.52 Å and 3 As at 2.38 to 2.41 Å, and lies 0.77 Å from a site of Ga, which in the perfect crystal has 4 neighbours at a mean 2.49 Å.", "nearest_atoms_Å": ["H 0.00 -0.60 -0.46", "Si 0.00 0.60 0.46", "As 0.00 -0.90 2.32", "As -2.12 1.24 -0.47", "As 2.12 1.24 -0.47"]}, "Bader_charges_and_volumes_in_HSE06": "H -0.72 e and 8.0 Å³; Si +1.58 e and 12.6 Å³; the perfect host's As -0.83 e and 31.3 Å³; the perfect host's Ga +0.82 e and 17.1 Å³; the perfect host's In +0.84 e and 22.8 Å³", "elastic_dipole_eV": {"HSE06": [-0.6, 0.0, -0.6, 1.0, 0.0, 0.0], "DD-r²SCAN": [-0.2, 0.1, -0.4, 0.9, 0.0, 0.0], "r²SCAN": [-0.2, 0.1, -0.4, 0.9, 0.0, 0.0]}, "relaxation_volume_Å3": {"HSE06": -1.0, "DD-r²SCAN": -0.4, "r²SCAN": -0.4}, "slopes_of_the_formation_energy": {"meV_per_%_of_biaxial_strain": {"(0 0 1)": {"HSE06": 1, "DD-r²SCAN": -3, "r²SCAN": -3}}, "meV_per_%_of_strain_under_uniaxial_stress": {"[1 0 0]": {"HSE06": 4, "DD-r²SCAN": 0, "r²SCAN": 0}, "[0 1 0]": {"HSE06": -3, "DD-r²SCAN": -3, "r²SCAN": -3}}}}], "agreement_of_the_methods": "Each of the defect's volumes and slopes has 3 methods. Of the 1 that aren't close to zero, they agree on every sign, and their range is a median 65% of the largest size.", "series_in_HSE06": {"hydrostatic_pressure": {"volume_change_%": [-1.5, 0.0, 1.5], "pressure_GPa": [1.0, 0.0, -0.92], "band_gap_eV": [0.708, 0.608, 0.509], "charge_0": {"change_in_formation_energy_meV": [-8, 0, 4], "mean_distance_from_H_to_its_1_nearest_Si_Å": [1.522, 1.519, 1.516], "mean_distance_from_Si_to_its_1_nearest_H_Å": [1.522, 1.519, 1.516]}}, "biaxial_strain_on_(0 0 1)": {"strain_%": [-2.0, -1.0, 0.0, 1.0, 2.0], "stress_GPa": [-2.12, -1.02, 0.0, 0.96, 1.85], "volume_change_per_unit_strain": 1.05, "band_gap_eV": [0.675, 0.645, 0.608, 0.566, 0.484], "charge_0": {"change_in_formation_energy_meV": [-7, -2, 0, -1, -4], "mean_distance_from_H_to_its_1_nearest_Si_Å": [1.523, 1.521, 1.519, 1.516, 1.513], "mean_distance_from_Si_to_its_1_nearest_H_Å": [1.523, 1.521, 1.519, 1.516, 1.513]}}, "uniaxial_stress_along_[1 0 0]_unless_another_is_named": {"strain_%": [-1.0, 0.0, 1.0], "stress_GPa": [-0.99, 0.0, 0.95], "volume_change_per_unit_strain": 0.52, "band_gap_eV": [0.587, 0.608, 0.552], "charge_0": {"direction": ["[1 0 0]", null, "[0 1 0]"], "change_in_formation_energy_meV": [-4, 0, -6], "mean_distance_from_H_to_its_1_nearest_Si_Å": [1.518, 1.519, 1.515], "mean_distance_from_Si_to_its_1_nearest_H_Å": [1.518, 1.519, 1.515]}}}, "run_times": ["HSE06 relaxation and search for lower states of the perfect supercell, in the DFT code (256 atoms): 148 s on one H200.", "HSE06 relaxation and search for lower states, in the DFT code (257 atoms): 152 s on one H200.", "HSE06 relaxations and searches for lower states under strain of the perfect supercell, in the DFT code, 4 runs (256 atoms): 276 to 542 s each on one H200.", "HSE06 relaxations and searches for lower states under strain, in the DFT code (257 atoms): 1,241 s on one H200.", "DD-r²SCAN relaxation and search for lower states of the perfect supercell, in the DFT code (256 atoms): 181 s on one H200.", "DD-r²SCAN relaxation and search for lower states, in the DFT code (257 atoms): 206 s on one H200.", "r²SCAN relaxation and search for lower states of the perfect supercell, in the DFT code (256 atoms): 407 s on 32 vCPUs (AMD EPYC).", "r²SCAN relaxation and search for lower states, in the DFT code (257 atoms): 843 s on 32 vCPUs (Intel Xeon)."]}